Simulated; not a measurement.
{"property": "ideal tensile strength", "host": "Ru", "host_structure": "hcp", "load": "tension along [0 0 0 1]", "guest": "Ca on 1 of 16 Ru sites", "cell": "Ru15Ca", "series": ["The ideal strength of hcp Ru in tension along [0 0 0 1], with a guest on 1 of 16 Ru sites", "The ideal strength of hcp Ru in tension along [0 0 0 1], by its share of Ca on Ru sites"], "definition": "The crystal is stretched along [0 0 0 1], which is z, with its atoms and the other five stresses relaxed. The x axis is along [2 -1 -1 0]. The guests form an ordered, neutral superlattice, whether or not so much would dissolve. Its planes of guests can set the peak, so a random solution's strength may be quite different. The ideal strength is the first peak of the true stress against the engineering strain, along a path that keeps the cell's periodicity and the symmetry that the load leaves. It is an upper bound for a crystal with no defects, and real ones usually fail far below it.", "method": "r²SCAN, PBEsol and RPBE each relaxed the crystal and followed its own path, in VASP 6.6.1 (a patched build), in a cell of 16 atoms with 486 k-points and Methfessel–Paxton smearing of 0.2 eV. All values are from plane waves to 600 eV and the PAW datasets Ru_sv_GW and Ca_sv_GW. Stresses were corrected for the basis's Pulay stress. An optimiser of ours relaxed whatever the load's symmetry leaves free, until what was left should change the stress by about 1% or 0.02 GPa, though a point, even the peak, can be some 6% high where the crystal is about to give way. The highest point was then nudged, within that symmetry, and relaxed again more tightly. A fall of under 2% or 0.12 GPa isn't counted as a peak. The peak is the highest calculated point, so its strain can be off by half a step, and its stress can be about 2% low. The runs had no spin. With no load, the cell was also relaxed from a shake, which found nothing over 0.015 eV lower. The pure host that it's compared with was followed in the same supercell, with only the symmetry of the guest's site, so that it too can give way by a soft phonon that those allow. The pure host's path, on its own usual k-mesh, was tested near its highest stress, and further back if it was unstable there. The test took the phonons by finite displacements (Phonopy), at the 18 wavevectors of a supercell of 36 atoms with 216 k-points, and long waves in every direction from the elastic constants under that stress. It misses instabilities at other wavevectors, and any that has healed by that strain. Wavevectors are in the conventional cell's reciprocal vectors. There is no spin–orbit coupling, zero-point motion or temperature.", "known_errors": "Values of this sort haven't been checked against measurements. In a sample of cases, a finer k-mesh with less smearing moved most peaks by under 1%, but several metals' by up to 7%. Where a curve pauses, the mesh can also decide whether that pause counts as the first peak, and so change the value severalfold. Single points in a second code, our DFT code, on the same structures gave most peak stresses within 2%, and all over 1 GPa within 6%. A metal's first slope is less certain than its peak. In tests of a metal with a guest, the finer mesh moved changes from the pure host of under 20% by up to 2 percentage points, so a smaller change means little.", "doubts": ["Some of these results are doubtful; see the notes after them."], "peak_stress_GPa": {"r2SCAN": 28.1, "PBEsol": 30.6, "RPBE": 25.1}, "agreement": "The methods span 5.5 GPa, or 20% of their mean size.", "strain_at_the_peak_percent": {"r2SCAN": 17.5, "PBEsol": 17.5, "RPBE": 15.0}, "how_the_path_ends": {"r2SCAN, PBEsol and RPBE": "The stress passes through a smooth peak."}, "earlier_instability": "Whether a distortion that the path forbids sets in earlier wasn't tested. In r²SCAN, in the pure host, the path becomes unstable at about 7.2% strain and 34.7 GPa, which is 65% of its highest stress of 53.2 in its own cell, by a soft phonon at q = (0, 0.333, 0). So the guest's cell may not reach its peak either.", "pure_host_peak_stress_on_the_same_k_points_GPa": {"r2SCAN": 45.5, "PBEsol": 47.7, "RPBE": 39.8}, "change_from_the_pure_host_percent": {"r2SCAN": -38.2, "PBEsol": -35.7, "RPBE": -37.1}, "agreement_on_the_change": "The methods agree on the sign. They span 2.5 percentage points, or 7% of their mean size.", "unstrained_crystal": {"space_group": "P-6m2 (187)", "conventional_cell_to_which_the_indices_refer_as_a_mean_over_the_supercell": {"r2SCAN": {"a_ang": 2.73, "c_ang": 4.335, "gamma": 120.0}, "PBEsol": {"a_ang": 2.715, "c_ang": 4.316, "gamma": 120.0}, "RPBE": {"a_ang": 2.763, "c_ang": 4.391, "gamma": 120.0}}, "volume_that_the_guest_adds_good_to_about_1_r2SCAN_ang3": 8.0, "structure_r2SCAN": {"cell_ang": [[5.459, 0.0, 0.0], [-2.73, 4.728, 0.0], [0.0, 0.0, 8.671]], "atoms_ang": ["Ru 1.398 0.769 3.352", "Ru 0.000 1.576 5.419", "Ru 1.398 0.769 7.486", "Ru -1.367 3.939 1.084", "Ru 0.000 3.190 3.352", "Ru -1.404 3.918 5.419", "Ru 0.000 3.190 7.486", "Ru 2.730 1.579 1.084", "Ru 4.061 0.769 3.352", "Ru 2.730 1.621 5.419", "Ru 4.061 0.769 7.486", "Ru 1.367 3.939 1.084", "Ru 2.730 3.152 3.209", "Ru 1.404 3.918 5.419", "Ru 2.730 3.152 7.630", "Ca 0.000 1.576 1.084"]}}, "path_r2SCAN": {"columns": ["strain_percent", "stress_GPa", "energy_meV_per_atom", "volume_change_percent", "strain_along_x_percent", "strain_along_y_percent", "the_Ru–Ru_bond_that_stretches_most_ang"], "rows": ["0.0 | -0.01 | 0.0 | 0.0 | 0.0 | 0.0 | 2.689", "1.0 | 4.1 | 1.7 | 0.5 | -0.2 | -0.2 | 2.709", "2.5 | 9.72 | 10.7 | 1.3 | -0.6 | -0.6 | 2.745", "5.0 | 17.3 | 40.0 | 2.7 | -1.1 | -1.1 | 2.814", "7.5 | 22.5 | 82.6 | 4.2 | -1.5 | -1.5 | 2.903", "10.0 | 25.6 | 133.4 | 5.7 | -2.0 | -2.0 | 3.003", "12.5 | 27.4 | 188.5 | 7.2 | -2.4 | -2.4 | 3.093", "15.0 | 28.0 | 245.7 | 8.7 | -2.8 | -2.8 | 3.178", "17.5 | 28.1 | 303.4 | 10.1 | -3.2 | -3.2 | 3.258", "20.0 | 27.4 | 360.0 | 11.6 | -3.6 | -3.6 | 3.338"]}, "path_PBEsol_strain_percent_and_stress_GPa": "0.0 -0.01; 1.0 4.32; 2.5 10.3; 5.0 18.5; 7.5 24.5; 10.0 28.0; 12.5 30.0; 15.0 30.6; 17.5 30.6; 20.0 30.0; 22.5 29.0", "path_RPBE_strain_percent_and_stress_GPa": "0.0 0.0; 1.0 3.68; 2.5 8.67; 5.0 15.4; 7.5 20.2; 10.0 23.0; 12.5 24.6; 15.0 25.1; 17.5 25.0; 20.0 24.4", "at_the_highest_stress_r2SCAN": {"space_group": "P-6m2 (187)", "stresses_xx_yy_zz_yz_xz_xy_GPa_tension_positive": [-0.05, -0.05, 28.1, 0.0, 0.0, 0.0], "bonds_in_the_cell_with_their_lengths_unstrained_and_here_ang": ["6 Ru–Ru: 2.69 to 3.26", "12 Ru–Ru: 2.75 to 3.29", "6 Ru–Ca: 2.78 to 3.30", "12 Ru–Ru: 2.60 to 2.67", "6 Ru–Ru: 2.62 to 2.65", "6 Ru–Ru: 2.64 to 2.67", "12 Ru–Ru: 2.73 to 2.75", "5 more sets", "3 Ru–Ru: 2.73 to 2.61", "3 Ru–Ru: 2.65 to 2.53", "6 Ru–Ru: 2.80 to 2.64"], "structure": {"cell_ang": [[5.286, 0.0, 0.0], [-2.643, 4.577, 0.0], [0.0, 0.0, 10.188]], "atoms_ang": ["Ru 1.320 0.764 4.198", "Ru 0.000 1.526 6.367", "Ru 1.320 0.764 8.537", "Ru -1.304 3.824 1.273", "Ru 0.000 3.050 4.198", "Ru -1.379 3.781 6.367", "Ru 0.000 3.050 8.537", "Ru 2.643 1.506 1.273", "Ru 3.966 0.764 4.198", "Ru 2.643 1.592 6.367", "Ru 3.966 0.764 8.537", "Ru 1.304 3.824 1.273", "Ru 2.643 3.052 3.455", "Ru 1.379 3.781 6.367", "Ru 2.643 3.052 9.280", "Ca 0.000 1.526 1.273"]}}, "notes_on_the_results": {"doubts": ["At the highest stress, r²SCAN has a state with moments of up to 0.5 μB that is 7.1 meV an atom lower. On the same structure its stress is about 27.3 GPa, against 28.1 without spin."]}, "run_times": ["r²SCAN relaxation of the crystal, in VASP, 2 runs (2 atoms): 38 to 491 s each on 16 vCPUs (AMD EPYC).", "r²SCAN relaxations of the crystal with its guest, in VASP (16 atoms): 4,010 s on 32 vCPUs (AMD EPYC).", "r²SCAN relaxations along the path, in VASP, 13 runs (16 atoms): 1,294 to 1,897 s each on 32 vCPUs (AMD EPYC, Intel Xeon).", "r²SCAN relaxations along the path, in VASP (2 atoms): 994 s on 16 vCPUs (AMD EPYC).", "r²SCAN phonons and stiffness of the unstrained crystal, in VASP (36 atoms): 9,406 s on 32 vCPUs (AMD EPYC).", "r²SCAN phonons and stiffness of the strained crystal, in VASP, 4 runs (36 atoms): 5,567 to 13,178 s each on 32 vCPUs (AMD EPYC, Intel Xeon).", "r²SCAN relaxation of the crystal, in VASP (16 atoms): 401 s on 32 vCPUs (Intel Xeon).", "r²SCAN single point at the peak, and a trial of moments, in VASP (16 atoms): 935 s on 32 vCPUs (AMD EPYC).", "PBEsol relaxation of the crystal, in VASP, 2 runs (16 atoms): 425 to 846 s each on 32 vCPUs (AMD EPYC).", "PBEsol relaxations along the path, in VASP, 10 runs (16 atoms): 937 to 1,646 s each on 32 vCPUs (AMD EPYC, Intel Xeon).", "RPBE relaxation of the crystal, in VASP, 2 runs (16 atoms): 313 to 764 s each on 32 vCPUs (AMD EPYC, Intel Xeon).", "RPBE relaxations along the path, in VASP, 9 runs (16 atoms): 787 to 1,871 s each on 32 vCPUs (AMD EPYC, Intel Xeon)."]}